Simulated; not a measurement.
{"series": "Adsorption of S on monoclinic HfO₂(-111)", "what_changes": "how the surface is ended", "about": "These values are gathered from the members' own records, and the series may have further members that aren't given here. A pair of members is compared in the methods that have both. The methods disagree on it if two put it in opposite orders, each by more than any stated margin, and it's otherwise too close to tell if one is within that margin. Signs are counted likewise. A percentage is null where the mean size is within the margin. Agreement between methods doesn't show that they're right.", "quantities": [{"quantity": "adsorption energy, in eV", "methods_and_checks": ["Plane-wave PAW DFT, with one adsorbate in a periodic slab's cell. A learned potential proposed the poses, r²SCAN+rVV10 relaxed the best, and the other functionals took its lowest structure, which they relaxed again on metals and left as it was elsewhere, so another form may be lower in them. Each value is for the lowest structure found in which the adsorbate stays whole, counted from the clean slab and the free adsorbate, and is negative for binding. A member that reacted in every start, or in effect in its lowest structure, is missing. Reactions weren't searched for and no barrier was calculated, so a member with no remark on a lower product may be only metastable too. Members can also differ in their cell, as each one's coverage shows, and unlike surfaces in their slab's thickness and in how fully they're ended."], "members": [{"member": "bare monoclinic HfO₂(-111)", "note": "0.8 per nm²; S bonded to the surface's Hf at 2.60 Å; its class is unchecked against measurements", "r²SCAN+rVV10": -2.68, "rev-vdW-DF2": -2.64, "RPBE-D3": -2.32, "HSE06-D3": -2.76, "ωB97M-V": -2.58}, {"member": "fluorinated monoclinic HfO₂(-111), with 18.3 F per nm²", "note": "0.8 per nm²; S bonded to the surface's Hf at 2.59 Å, with 4 Hf–O and 1 Hf–F bonds of the slab opened; counted from a metastable form of the clean slab; its class is unchecked against measurements", "r²SCAN+rVV10": -1.1, "rev-vdW-DF2": -1.45, "RPBE-D3": -1.62, "HSE06-D3": -1.33, "ωB97M-V": -1.02}, {"member": "hydroxylated monoclinic HfO₂(-111), with 2.3 terminal OH and 2.3 bridging OH per nm²", "note": "0.8 per nm²; S bonded to the surface's Hf at 2.59 Å, with 1 Hf–O bond of the slab opened; its class is unchecked against measurements", "r²SCAN+rVV10": -2.26, "rev-vdW-DF2": -2.26, "RPBE-D3": -1.96, "HSE06-D3": -2.33, "ωB97M-V": -2.22}], "agreement": {"margin": 0.05, "all methods": {"on_each_member's_sign": {"agree": 3, "disagree": 0}, "on_each_pair's_order": {"agree": 3, "disagree": 0}}, "rev-vdW-DF2 against r²SCAN+rVV10": {"on_each_member's_sign": {"agree": 3, "disagree": 0}, "on_each_pair's_order": {"agree": 3, "disagree": 0}, "mean_difference": -0.103, "mean_absolute_difference_as_percent_of_the_mean_size": 6.5, "mean_absolute_difference_in_changes_between_members_as_percent_of_their_mean_size": 24.7}, "RPBE-D3 against r²SCAN+rVV10": {"on_each_member's_sign": {"agree": 3, "disagree": 0}, "on_each_pair's_order": {"agree": 3, "disagree": 0}, "mean_difference": 0.0467, "mean_absolute_difference_as_percent_of_the_mean_size": 19.5, "mean_absolute_difference_in_changes_between_members_as_percent_of_their_mean_size": 55.7}, "HSE06-D3 against r²SCAN+rVV10": {"on_each_member's_sign": {"agree": 3, "disagree": 0}, "on_each_pair's_order": {"agree": 3, "disagree": 0}, "mean_difference": -0.127, "mean_absolute_difference_as_percent_of_the_mean_size": 6.3, "mean_absolute_difference_in_changes_between_members_as_percent_of_their_mean_size": 10.1}, "ωB97M-V against r²SCAN+rVV10": {"on_each_member's_sign": {"agree": 3, "disagree": 0}, "on_each_pair's_order": {"agree": 3, "disagree": 0}, "mean_difference": 0.0733, "mean_absolute_difference_as_percent_of_the_mean_size": 3.6, "mean_absolute_difference_in_changes_between_members_as_percent_of_their_mean_size": 3.8}}}]}